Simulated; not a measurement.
{"material": "P-3m1 La₂O₂Se(01-11) on P6₃/m LaBr₃(10-11)", "family": "junctions of semiconductors and insulators", "design": {"substrate": "LaBr3", "film": "La2O2Se", "fit": 1}, "method": "One abrupt interface between two stoichiometric slabs in vacuum, at 0 K, with the film strained to the substrate. Indices are on the axes of each space group's standard setting. Each crystal was relaxed beforehand in r²SCAN+rVV10 in VASP. The learned potential PET-MAD ranked its faces and endings, and with D3 chose the arrangement, and but for magnetic metals and some other magnets set the film's thinning and inner displacements and each slab's far face, which DFT holds as they are. r²SCAN+rVV10 in our DFT code (PAW, 480 eV, dipole correction) relaxed up to 6 Å on each side of the interface, and the same atoms of each slab alone, for up to three pairs of endings. The values are those of the pair with the highest work of separation less the cost of its two cuts, which is the potential's less what the bare slabs gain in DFT. Band edges are those of the unstrained bulk crystals in HSE06, plus any spin–orbit shift from r²SCAN in VASP, lined up by the atoms' potentials in each slab's middle, and followed to the interface along any field there.", "check_against_measurements": {"summary": "The valence offsets were compared with published measurements on 103 pairs, whatever face was measured, and the conduction offsets on 40, many of them derived from measured gaps. They were 0.91 and 0.93 eV off (root mean square). Half of the valence offsets were within 0.38 eV, but 19 missed by over 1 eV, and the worst by 3.9 eV. Sorted afterwards, those with a face that is said to be made neutral by a partly filled plane, or with a warning of a field, did no better than predicting no change, and those with a gap of over 6 eV were about 1.2 eV off. The work and the dipole are unchecked. About a fifth of the library was added after this comparison: most of its magnets, ordered alloys and semimetals, every crystal of over 24 atoms, and those with Pr, Nd or a noble gas.", "properties": {"valence offset": {"bar": "missed, with a mean error in a change of 0.92 eV, against a bar of 0.35 and 1.76 for predicting no change", "least_change_taken_as_resolved": "0.95 eV"}, "conduction offset": {"bar": "missed, with a mean error in a change of 0.70 eV, against a bar of 0.35 and 1.42 for predicting no change", "least_change_taken_as_resolved": "0.95 eV"}}}, "warnings": ["Nothing tests how far the two crystals would react in time, or whether this interface could be grown. Other faces, endings or oxygen contents can give very different values."], "caution": "Some of these results are doubtful; see the notes after them.", "substrate": {"formula": "LaBr3", "space_group": "P6_3/m", "lattice_lengths_A": [7.973, 7.973, 4.515], "face": "(10-11)", "cells_in_the_ending": 1, "outer_planes_before_relaxing": "Br, Br at 0.4 Å, LaBr at 1.3 Å, LaBr at 2.1 Å", "on_the_relaxed_bare_face": "each element's outermost atom lies at a depth of 0.0 Å for Br and 1.5 Å for La", "hse06_gap_eV": 4.4, "r2scan_rvv10_gap_without_spin_orbit_coupling_eV": 3.61, "spin_orbit_coupling_included": true, "bare_ionisation_energy_eV": 7.69, "bare_electron_affinity_eV": 3.29}, "film": {"formula": "La2O2Se", "space_group": "P-3m1", "lattice_lengths_A": [4.074, 4.074, 7.153], "face": "(01-11)", "cells_in_the_ending": 1, "outer_planes_before_relaxing": "O, La₂Se at 0.9 Å, O at 1.8 Å", "on_the_relaxed_bare_face": "each element's outermost atom lies at a depth of 0.0 Å for O, 0.5 Å for Se and 0.5 Å for La", "note": "The lattice lengths are the unstrained crystal's, and the bare levels the strained film's.", "hse06_gap_eV": 3.26, "r2scan_rvv10_gap_without_spin_orbit_coupling_eV": 2.71, "spin_orbit_coupling_included": true, "bare_ionisation_energy_eV": 5.13, "bare_electron_affinity_eV": 1.87}, "fit": "4 cells of La₂O₂Se(01-11) on 2 of LaBr₃(10-11), with [2-1-10] along [1-210], in 131.6 Å² and 200 atoms; the film is strained by +3.4% and −2.1% in the plane and −0.1% along its normal", "values": {"valence_offset_eV": 1.76, "conduction_offset_eV": 0.62, "work_of_separation_J_per_m2": 0.55, "shortest_distance_across_A": 2.14, "interface_dipole_eV": -0.8, "alignment": "staggered (type II), with the lower conduction edge in LaBr₃ and the higher valence edge in La₂O₂Se"}, "standard_errors": {}, "definitions": {"valence_offset_eV": "The film's valence edge less the substrate's.", "conduction_offset_eV": "The film's conduction edge less the substrate's.", "work_of_separation_J_per_m2": "The energy to part the interface into two relaxed slabs, with the film still strained.", "shortest_distance_across_A": "The shortest distance between an atom of the substrate and one of the film.", "interface_dipole_eV": "How far joining raises the film's levels against the substrate's, from where a common vacuum level puts them."}, "search": ["the learned potential PET-MAD, with D3's dispersion, relaxed 32 placings, and has a work of separation of 0.63 J/m² for this one", "LaBr₃ ends, before relaxing and in one cell of its face, in Br, Br at 0.4 Å, LaBr at 1.3 Å, LaBr at 2.1 Å", "La₂O₂Se ends, before relaxing and in one cell of its face, in O, La₂Se at 0.9 Å, O at 1.8 Å"], "other_endings": [], "bonding": "shortest distance across 2.14 Å (O–La, the film's atom first); contacts within 1.17 times their covalent radii and 0.7 Å of both atoms' shortest: O–La 1.5 per nm² at 2.14–2.17 Å, La–Br 7.6 per nm² at 3.09–3.66 Å", "structure": {"cell_A": [[7.973, 0.0, 0.0], [0.0, 16.5, 0.0], [0.0, 0.0, 50.4]], "symbols": "Br Br Br La La Br Br Br Br Br Br La La Br Br Br Br Br Br La La Br Br Br Br Br Br La La Br Br Br Br Br Br La La Br Br Br Br Br Br La La Br Br Br Br Br Br La La Br Br Br Br Br Br La La Br Br Br Br Br Br La La Br Br Br Br Br Br La La Br Br Br O La Se La O O La Se La O O La Se La O O La Se La O O La Se La O O La Se La O O La Se La O O La Se La O O La Se La O O La Se La O O La Se La O O La Se La O O La Se La O O La Se La O O La Se La O O La Se La O O La Se La O O La Se La O O La Se La O O La Se La O O La Se La O O La Se La O O La Se La O O La Se La O", "substrate_atoms": 80, "positions_from_the_learned_potential_A": [[2.15, 4.46, 6.52], [0.5, 0.73, 6.63], [6.81, 5.68, 7.2], [4.01, 6.22, 8.04], [0.03, 3.1, 8.49], [4.86, 3.25, 8.74], [6.68, 0.31, 9.53], [1.84, 5.11, 9.98], [2.07, 1.53, 10.21], [5.3, 6.29, 10.76], [7.13, 3.33, 11.48], [3.99, 3.62, 11.68], [7.97, 0.47, 12.3], [4.83, 0.77, 12.5], [2.73, 6.06, 13.26], [1.88, 2.6, 13.7], [6.09, 7.29, 14.06], [5.25, 3.83, 14.5], [7.13, 0.86, 15.26], [3.99, 1.16, 15.45], [3.99, 6.25, 16.08], [0.85, 6.55, 16.28], [2.73, 3.59, 17.04], [1.88, 0.13, 17.47], [6.09, 4.82, 17.84], [5.25, 1.36, 18.28], [3.14, 6.64, 19.04], [0.0, 6.94, 19.23], [4.07, 3.71, 19.84], [0.95, 4.07, 19.98], [2.82, 1.11, 21.03], [6.17, 5.74, 21.39], [6.29, 2.13, 21.65], [0.67, 6.78, 24.11], [3.27, 4.35, 22.68], [0.29, 4.06, 22.87], [4.31, 0.97, 23.98], [1.71, 2.2, 24.82], [4.45, 7.33, 24.25], [6.29, 3.08, 25.0], [6.13, 12.71, 6.52], [4.48, 8.98, 6.63], [2.83, 13.93, 7.2], [0.02, 14.47, 8.04], [4.01, 11.35, 8.49], [0.87, 11.5, 8.74], [2.69, 8.56, 9.53], [5.83, 13.36, 9.98], [6.05, 9.78, 10.21], [1.31, 14.54, 10.76], [3.14, 11.58, 11.48], [0.0, 11.87, 11.68], [3.99, 8.72, 12.3], [0.85, 9.02, 12.5], [6.71, 14.31, 13.26], [5.86, 10.85, 13.7], [2.11, 15.54, 14.06], [1.26, 12.08, 14.5], [3.14, 9.11, 15.26], [0.0, 9.41, 15.45], [7.97, 14.5, 16.08], [4.83, 14.8, 16.28], [6.71, 11.84, 17.04], [5.86, 8.38, 17.47], [2.11, 13.07, 17.84], [1.26, 9.61, 18.28], [7.13, 14.89, 19.04], [3.99, 15.19, 19.23], [7.96, 11.95, 19.85], [4.8, 12.32, 19.94], [6.8, 9.16, 20.9], [1.76, 14.17, 21.15], [2.1, 10.57, 21.71], [5.35, 15.24, 22.15], [6.78, 12.11, 22.78], [3.8, 12.71, 22.78], [6.71, 9.13, 24.13], [4.44, 10.96, 25.1], [2.48, 14.99, 24.39], [0.87, 10.93, 25.21], [2.54, 1.96, 43.88], [4.53, 3.05, 43.35], [4.54, 13.85, 43.35], [2.54, 16.31, 42.97], [4.54, 0.85, 42.19], [4.54, 3.58, 41.02], [2.54, 4.71, 40.27], [2.54, 15.41, 40.07], [4.54, 1.39, 39.89], [2.55, 2.51, 39.16], [2.55, 5.19, 37.86], [2.55, 14.57, 37.08], [4.54, 0.53, 36.93], [2.55, 2.99, 36.79], [4.54, 4.12, 36.0], [2.55, 15.05, 34.7], [4.54, 16.18, 33.92], [2.55, 2.14, 33.77], [4.54, 4.61, 33.62], [4.54, 13.99, 32.84], [4.53, 0.15, 31.58], [2.55, 1.26, 30.78], [4.53, 3.74, 30.63], [4.52, 14.44, 30.46], [2.55, 15.59, 29.72], [2.66, 1.76, 28.42], [4.5, 2.96, 27.64], [6.57, 5.34, 27.56], [2.5, 16.01, 27.34], [4.5, 0.66, 26.16], [0.55, 10.21, 43.88], [2.54, 11.3, 43.35], [2.54, 5.6, 43.35], [0.55, 8.06, 42.97], [2.54, 9.1, 42.19], [2.54, 11.83, 41.02], [0.55, 12.96, 40.27], [0.55, 7.16, 40.07], [2.54, 9.64, 39.89], [0.55, 10.76, 39.16], [0.55, 13.44, 37.86], [0.55, 6.32, 37.08], [2.55, 8.78, 36.93], [0.55, 11.24, 36.79], [2.55, 12.37, 36.0], [0.55, 6.8, 34.7], [2.55, 7.93, 33.92], [0.55, 10.39, 33.77], [2.55, 12.86, 33.62], [2.55, 5.74, 32.84], [2.57, 8.4, 31.57], [0.55, 9.51, 30.8], [2.55, 11.96, 30.64], [2.56, 6.21, 30.44], [0.57, 7.32, 29.73], [0.45, 10.01, 28.5], [2.58, 11.01, 27.73], [4.53, 13.61, 27.5], [0.6, 7.75, 27.36], [2.59, 8.76, 27.22], [6.53, 1.96, 43.88], [0.55, 3.05, 43.35], [0.55, 13.85, 43.35], [6.53, 16.31, 42.97], [0.55, 0.85, 42.19], [0.55, 3.58, 41.02], [6.53, 4.71, 40.27], [6.53, 15.41, 40.07], [0.55, 1.39, 39.89], [6.53, 2.51, 39.16], [6.53, 5.19, 37.86], [6.53, 14.57, 37.08], [0.55, 0.53, 36.93], [6.53, 2.99, 36.79], [0.55, 4.12, 36.0], [6.53, 15.05, 34.7], [0.55, 16.18, 33.92], [6.53, 2.14, 33.77], [0.55, 4.61, 33.62], [0.55, 13.99, 32.84], [0.54, 0.16, 31.57], [6.5, 1.27, 30.8], [0.55, 3.69, 30.62], [0.54, 14.46, 30.45], [6.5, 15.6, 29.73], [6.33, 1.77, 28.45], [0.5, 2.78, 27.72], [2.52, 5.26, 27.42], [6.48, 16.02, 27.41], [0.48, 0.52, 27.17], [4.53, 10.21, 43.88], [6.53, 11.3, 43.35], [6.53, 5.6, 43.35], [4.54, 8.06, 42.97], [6.53, 9.1, 42.19], [6.53, 11.83, 41.02], [4.54, 12.96, 40.27], [4.54, 7.16, 40.07], [6.53, 9.64, 39.89], [4.54, 10.76, 39.16], [4.54, 13.44, 37.86], [4.54, 6.32, 37.08], [6.53, 8.78, 36.93], [4.54, 11.24, 36.79], [6.53, 12.37, 36.0], [4.54, 6.8, 34.7], [6.53, 7.93, 33.92], [4.54, 10.39, 33.77], [6.53, 12.86, 33.62], [6.53, 5.74, 32.84], [6.54, 8.4, 31.58], [4.57, 9.51, 30.77], [6.54, 12.0, 30.64], [6.54, 6.2, 30.46], [4.56, 7.31, 29.72], [4.74, 10.02, 28.45], [6.6, 11.16, 27.62], [0.53, 13.64, 27.53], [4.59, 7.75, 27.3], [6.62, 8.87, 26.37]], "relaxed_positions_A": [[2.15, 4.46, 6.52], [0.5, 0.73, 6.63], [6.81, 5.68, 7.2], [4.01, 6.22, 8.04], [0.03, 3.1, 8.49], [4.86, 3.25, 8.74], [6.68, 0.31, 9.53], [1.84, 5.11, 9.98], [2.07, 1.53, 10.21], [5.3, 6.29, 10.76], [7.13, 3.33, 11.48], [3.99, 3.62, 11.68], [7.97, 0.47, 12.3], [4.83, 0.77, 12.5], [2.73, 6.06, 13.26], [1.88, 2.6, 13.7], [6.09, 7.29, 14.06], [5.25, 3.83, 14.5], [7.13, 0.86, 15.26], [3.99, 1.16, 15.45], [3.99, 6.25, 16.08], [0.85, 6.55, 16.28], [2.73, 3.59, 17.04], [1.88, 0.13, 17.47], [6.09, 4.82, 17.84], [5.25, 1.36, 18.28], [3.14, 6.64, 19.04], [0.0, 6.94, 19.23], [4.07, 3.71, 19.91], [0.95, 4.09, 19.97], [2.79, 1.11, 20.95], [6.13, 5.77, 21.34], [6.29, 2.15, 21.6], [0.63, 6.78, 24.03], [3.26, 4.31, 22.71], [0.25, 4.08, 22.89], [4.27, 1.02, 24.02], [1.55, 2.08, 24.72], [4.41, 7.36, 24.25], [6.19, 3.23, 24.96], [6.13, 12.71, 6.52], [4.48, 8.98, 6.63], [2.83, 13.93, 7.2], [0.02, 14.47, 8.04], [4.01, 11.35, 8.49], [0.87, 11.5, 8.74], [2.69, 8.56, 9.53], [5.83, 13.36, 9.98], [6.05, 9.78, 10.21], [1.31, 14.54, 10.76], [3.14, 11.58, 11.48], [0.0, 11.87, 11.68], [3.99, 8.72, 12.3], [0.85, 9.02, 12.5], [6.71, 14.31, 13.26], [5.86, 10.85, 13.7], [2.11, 15.54, 14.06], [1.26, 12.08, 14.5], [3.14, 9.11, 15.26], [0.0, 9.41, 15.45], [7.97, 14.5, 16.08], [4.83, 14.8, 16.28], [6.71, 11.84, 17.04], [5.86, 8.38, 17.47], [2.11, 13.07, 17.84], [1.26, 9.61, 18.28], [7.13, 14.89, 19.04], [3.99, 15.19, 19.23], [7.96, 11.96, 19.91], [4.8, 12.32, 19.92], [6.82, 9.17, 20.89], [1.76, 14.2, 21.14], [2.13, 10.61, 21.69], [5.34, 15.29, 22.12], [6.81, 12.17, 22.77], [3.82, 12.76, 22.8], [6.67, 9.14, 24.21], [4.44, 11.01, 25.1], [2.55, 14.95, 24.42], [0.88, 10.93, 25.21], [2.55, 1.91, 43.97], [4.55, 3.0, 43.43], [4.55, 13.8, 43.44], [2.56, 16.26, 43.05], [4.55, 0.8, 42.27], [4.55, 3.53, 41.1], [2.56, 4.66, 40.35], [2.56, 15.36, 40.16], [4.55, 1.34, 39.97], [2.56, 2.46, 39.25], [2.56, 5.14, 37.95], [2.56, 14.52, 37.17], [4.55, 0.48, 37.02], [2.56, 2.94, 36.87], [4.55, 4.07, 36.09], [2.56, 15.0, 34.79], [4.55, 16.13, 34.0], [2.56, 2.09, 33.86], [4.55, 4.56, 33.71], [4.55, 13.94, 32.93], [4.54, 0.13, 31.65], [2.57, 1.26, 30.86], [4.54, 3.73, 30.7], [4.54, 14.42, 30.54], [2.57, 15.59, 29.77], [2.68, 1.79, 28.45], [4.53, 3.03, 27.74], [6.59, 5.38, 27.6], [2.51, 16.04, 27.42], [4.51, 0.71, 26.12], [0.56, 10.16, 43.97], [2.55, 11.25, 43.43], [2.56, 5.55, 43.44], [0.56, 8.01, 43.05], [2.56, 9.05, 42.27], [2.56, 11.78, 41.1], [0.56, 12.91, 40.35], [0.56, 7.11, 40.16], [2.56, 9.59, 39.97], [0.57, 10.71, 39.25], [0.57, 13.39, 37.95], [0.57, 6.27, 37.17], [2.56, 8.73, 37.02], [0.57, 11.19, 36.87], [2.56, 12.32, 36.09], [0.57, 6.75, 34.79], [2.56, 7.88, 34.0], [0.57, 10.34, 33.86], [2.56, 12.81, 33.71], [2.56, 5.69, 32.93], [2.57, 8.38, 31.63], [0.56, 9.51, 30.87], [2.56, 11.96, 30.69], [2.57, 6.21, 30.52], [0.57, 7.32, 29.78], [0.45, 10.04, 28.54], [2.58, 11.06, 27.78], [4.55, 13.64, 27.54], [0.62, 7.8, 27.44], [2.6, 8.81, 27.24], [6.54, 1.91, 43.97], [0.56, 3.0, 43.43], [0.56, 13.8, 43.44], [6.54, 16.26, 43.05], [0.56, 0.8, 42.27], [0.56, 3.53, 41.1], [6.54, 4.66, 40.35], [6.54, 15.36, 40.16], [0.56, 1.34, 39.97], [6.54, 2.46, 39.25], [6.55, 5.14, 37.95], [6.55, 14.52, 37.17], [0.57, 0.48, 37.02], [6.55, 2.94, 36.87], [0.57, 4.07, 36.09], [6.55, 15.0, 34.79], [0.57, 16.13, 34.0], [6.55, 2.09, 33.86], [0.57, 4.56, 33.71], [0.57, 13.94, 32.93], [0.56, 0.14, 31.63], [6.52, 1.27, 30.87], [0.57, 3.68, 30.67], [0.56, 14.45, 30.53], [6.51, 15.6, 29.77], [6.35, 1.79, 28.49], [0.53, 2.83, 27.77], [2.53, 5.3, 27.44], [6.51, 16.05, 27.47], [0.5, 0.57, 27.2], [4.55, 10.16, 43.97], [6.54, 11.25, 43.43], [6.54, 5.55, 43.44], [4.55, 8.01, 43.05], [6.54, 9.05, 42.27], [6.54, 11.78, 41.1], [4.55, 12.91, 40.35], [4.55, 7.11, 40.16], [6.54, 9.59, 39.97], [4.55, 10.71, 39.25], [4.55, 13.39, 37.95], [4.55, 6.27, 37.17], [6.55, 8.73, 37.02], [4.55, 11.19, 36.87], [6.54, 12.32, 36.09], [4.55, 6.75, 34.79], [6.55, 7.88, 34.0], [4.55, 10.34, 33.86], [6.55, 12.81, 33.71], [6.54, 5.69, 32.93], [6.55, 8.38, 31.64], [4.58, 9.51, 30.84], [6.55, 12.0, 30.7], [6.55, 6.19, 30.54], [4.57, 7.31, 29.77], [4.75, 10.04, 28.49], [6.6, 11.22, 27.7], [0.55, 13.67, 27.56], [4.59, 7.79, 27.37], [6.61, 8.89, 26.37]], "largest_force_eV_per_A": 0.018}, "notes_on_the_results": {"warnings": ["The joined cell has rearranged, moving an atom of Br in LaBr₃ by 2.4 Å, and another search could end elsewhere.", "The crystals have begun to react or mix, and the values include that. These atoms have lost at least half of their shortest bonds to their own crystal, and are bonded to the other: 2 Br of LaBr₃ (from La to La)."]}, "run_times": ["structure search with the learned potential PET-MAD and D3 (200 atoms): 320 s on 16 vCPUs (AMD EPYC).", "r²SCAN+rVV10 potentials and edges of a bulk crystal in our DFT code, 2 runs (5 to 8 atoms): 5 to 8 s each on 16 vCPUs (AMD EPYC).", "HSE06 band edges of a bulk crystal in our DFT code, 2 runs (5 to 8 atoms): 7 to 10 s each on 16 vCPUs (AMD EPYC).", "r²SCAN+rVV10 relaxation of a slab in our DFT code, 3 runs (80 to 200 atoms): 108 to 2,008 s each on 16 vCPUs (Intel Xeon).", "r²SCAN+rVV10 single point of a slab in our DFT code, 3 runs (80 to 200 atoms): 124 to 454 s each on 16 vCPUs (Intel Xeon)."]}